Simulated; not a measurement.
{"subject": "Diffusion of Ta along the (11-23)[1-100] symmetric tilt boundary of Ru (hcp)", "series": ["Solutes and the host's own atoms diffusing along the (11-23)[1-100] symmetric tilt boundary of Ru (hcp), in which the moving element changes", "Diffusion of Ta along grain boundaries of Ru (hcp), in which the boundary changes", "Diffusion of Ta along the (11-23)[1-100] symmetric tilt boundary of metals, in which the host changes"], "method": "Plane-wave PAW r²SCAN, at a cutoff of 450 eV, with no spin–orbit coupling, zero-point energy, tunnelling or entropy. The periodic cell has 156 sites and one defect, 9.2 Å from its images. Its size is fixed, as are the atoms at its second boundary, 13.0 Å away. The perfect crystal's cell has 96 sites, and meshes that are about as dense. A learned potential proposed the defect's forms and the hops between them, some of several atoms at once, within about 4.5 Å of the boundary. An optimiser of ours then relaxed on r²SCAN's forces the forms that might be lowest, and the forms and saddles of the lowest routes, aiming at 0.03 eV/Å, on 4 k-points and with a Gaussian smearing of 0.25 eV. Those runs had no spin. It passed by those of the host's hops that the potential, corrected by the case's DFT results, put about 0.3 eV or more under their route's top. For some lesser hop it found only a path that stays under the route's top, and no saddle. Hops in which atoms pass from site to site in a ring round the cell were left out. Each relaxed hop was traced from end to end, in steps that move no atom by more than about 1 Å, so a short one may have no points but its ends and its top. No frequencies were calculated. Each energy is a single point on 25 k-points, with a search for lower electronic states, extrapolated from a smearing of 0.15 eV. There the program solves a few k-points and interpolates to the rest, and the search's trials take a coarser mesh. The other methods are such single points on r²SCAN's deciding structures, on 25 k-points, scaled to their own volume of Ru: PBEsol (360 eV, lengths × 0.9954) and RPBE (360 eV, lengths × 1.0116). Lengths, charges and moments are r²SCAN's. A route is a chain of hops that carries Ta on without end, at least partly along the named direction, and its migration barrier is its highest point over that defect's lowest form. A guest and its vacancy or extra atom travel together, within about half the cell's width, so routes on which they part are left out. Each activation energy counts from the lowest state in its own cell, so where the boundary binds the mover it can have a higher one than the crystal and still carry more. An activation energy adds the cost of forming that defect from the lowest state of Ta in the same cell, with the host's atoms taken from or given to the perfect crystal.", "known_errors": "In random cases without a gap, a second search, twice as hard and on another potential, changed the easiest direction's value by 0.03 eV on average (2% of the mean value), and by over 0.1 eV in 4 of 32, and the other direction's by 0.02 eV on average (1% of the mean value), and by over 0.1 eV in 3 of 32. In tests, mostly of metals' grain boundaries, a new search in a cell of about twice the area changed the easiest direction's value by 0.15 eV on average (8% of the mean value), and by over 0.1 eV in 7 of 12, and the other direction's by 0.13 eV on average (6% of the mean value), and by over 0.1 eV in 3 of 11. One ordered boundary or interface at 0 K isn't a real one, which is more disordered and has many routes.", "lab_check": "This sort missed its lab check, of activation energies in metals. Differences between guests in one metal were off by 0.41 eV, or 148% of their measured size. Differences between metals' self-diffusion were off by 0.50 eV, or 54% of their measured size. Most guests' measurements are of the triple product, which includes segregation, and were compared with the route's top over the guest in the perfect crystal. The median of three of our higher-energy boundaries stood for a polycrystal. Each was taken in its easiest direction, though a real polycrystal needs the harder ones too.", "clean_boundary": {"method": "r²SCAN", "crystal": "hcp", "disorientation_deg": 87.18, "energy_J_m2": 1.886, "excess_volume_A": 0.29, "work_of_separation_J_m2": 5.13, "roomiest_hole_radius_A": 2.09, "roomiest_hole_radius_in_the_bulk_A": 1.89, "repeat_in_coincidence_cells": 1, "found_by": "A search of 1,621 trials on interatomic potentials, ranked by the learned PET-MAD, varied the grains' slide, the boundary's number of atoms and its repeat, at the crystal's composition. r²SCAN relaxed the lowest candidates, and this is the lowest of those that ended soundly, or the simplest that ties with it."}, "doubts": ["Some of these results are doubtful; see the notes after them."], "in_the_perfect_crystal": [{"defect": "Ta on a site", "searched": {"PET-MAD": {"starts": 5, "forms": 1}, "r²SCAN": {"forms": 1}}, "forms": [{"form": "A", "Ta": {"neighbours_A": {"Ru": [2.68, 2.68, 2.68, 2.68, 2.68, 2.68, 2.74, 2.74, 2.74, 2.74, 2.74, 2.74]}, "next_atom_beyond_those_A": 3.78, "Voronoi_volume_A3": 14.0, "from_the_nearest_Ru_site_A": 0.0, "Bader_charge_e": 1.4}, "over_the_lowest_form_eV": {"r²SCAN": 0.0}}], "lowest_form_over_the_lowest_state_of_Ta_here_eV": {"r²SCAN": 0.0, "PBEsol": 0.0, "RPBE": 0.0}}, {"defect": "Ta in place of Ru, with one Ru vacancy", "searched": {"PET-MAD": {"starts": 40, "forms": 14, "paths": 50}, "r²SCAN": {"forms": 7, "paths": 3, "further_tops_looked_at": 2}}, "forms": [{"form": "A", "Ta": {"neighbours_A": {"Ru": [2.63, 2.63, 2.66, 2.66, 2.73, 2.74, 2.74, 2.75, 2.75, 2.79, 2.79]}, "next_atom_beyond_those_A": 3.68, "Voronoi_volume_A3": 15.4, "from_the_nearest_Ru_site_A": 0.13, "Bader_charge_e": 1.39}, "emptiest_Ru_site_before_it_was_emptied": {"neighbours_A": {"Ru": [2.64, 2.64, 2.64, 2.64, 2.64, 2.64, 2.7, 2.7, 2.7, 2.7, 2.7, 2.7]}, "next_atom_beyond_those_A": 3.78, "Voronoi_volume_A3": 13.5}, "nearest_atom_to_that_site_now_A": 2.51, "Ta_to_that_A": 2.51, "over_the_lowest_form_eV": {"r²SCAN": 0.0}}, {"form": "B", "Ta": {"neighbours_A": {"Ru": [2.67, 2.67, 2.68, 2.69, 2.69, 2.71, 2.71, 2.73, 2.73, 2.74, 2.75, 2.75]}, "next_atom_beyond_those_A": 3.75, "Voronoi_volume_A3": 14.1, "from_the_nearest_Ru_site_A": 0.03, "Bader_charge_e": 1.41}, "emptiest_Ru_site_before_it_was_emptied": {"neighbours_A": {"Ru": [2.64, 2.64, 2.64, 2.64, 2.64, 2.64, 2.7, 2.7, 2.7, 2.7, 2.7, 2.7]}, "next_atom_beyond_those_A": 3.78, "Voronoi_volume_A3": 13.5}, "nearest_atom_to_that_site_now_A": 2.56, "Ta_to_that_A": 5.02, "over_the_lowest_form_eV": {"r²SCAN": 0.03}}, {"form": "C", "Ta": {"neighbours_A": {"Ru": [2.64, 2.64, 2.67, 2.68, 2.68, 2.71, 2.72, 2.72, 2.77, 2.79, 2.86]}, "next_atom_beyond_those_A": 3.66, "Voronoi_volume_A3": 15.4, "from_the_nearest_Ru_site_A": 0.12, "Bader_charge_e": 1.38}, "emptiest_Ru_site_before_it_was_emptied": {"neighbours_A": {"Ru": [2.64, 2.64, 2.64, 2.64, 2.64, 2.64, 2.7, 2.7, 2.7, 2.7, 2.7, 2.7]}, "next_atom_beyond_those_A": 3.78, "Voronoi_volume_A3": 13.5}, "nearest_atom_to_that_site_now_A": 2.59, "Ta_to_that_A": 2.59, "over_the_lowest_form_eV": {"r²SCAN": 0.07}}, {"form": "D", "Ta": {"neighbours_A": {"Ru": [2.67, 2.67, 2.67, 2.67, 2.68, 2.68, 2.73, 2.73, 2.74, 2.74, 2.76, 2.76]}, "next_atom_beyond_those_A": 3.77, "Voronoi_volume_A3": 14.0, "from_the_nearest_Ru_site_A": 0.0, "Bader_charge_e": 1.42}, "emptiest_Ru_site_before_it_was_emptied": {"neighbours_A": {"Ru": [2.64, 2.64, 2.64, 2.64, 2.64, 2.64, 2.7, 2.7, 2.7, 2.7, 2.7, 2.7]}, "next_atom_beyond_those_A": 3.78, "Voronoi_volume_A3": 13.5}, "nearest_atom_to_that_site_now_A": 2.61, "Ta_to_that_A": 5.41, "over_the_lowest_form_eV": {"r²SCAN": 0.09}}, {"form": "E", "Ta": {"neighbours_A": {"Ru": [2.67, 2.67, 2.68, 2.68, 2.68, 2.68, 2.73, 2.73, 2.74, 2.74, 2.75, 2.75]}, "next_atom_beyond_those_A": 3.77, "Voronoi_volume_A3": 14.0, "from_the_nearest_Ru_site_A": 0.0, "Bader_charge_e": 1.4}, "emptiest_Ru_site_before_it_was_emptied": {"neighbours_A": {"Ru": [2.64, 2.64, 2.64, 2.64, 2.64, 2.64, 2.7, 2.7, 2.7, 2.7, 2.7, 2.7]}, "next_atom_beyond_those_A": 3.78, "Voronoi_volume_A3": 13.5}, "nearest_atom_to_that_site_now_A": 2.61, "Ta_to_that_A": 4.68, "over_the_lowest_form_eV": {"r²SCAN": 0.14}}], "lowest_form_over_the_lowest_state_of_Ta_here_eV": {"r²SCAN": 2.72, "PBEsol": 2.92, "RPBE": 2.57}, "main_hops": [{"hop": 1, "between_forms": ["C", "C"], "atoms_that_move_A": [["Ta", 2.47]], "Ta_at_the_top": {"neighbours_A": {"Ru": [2.44, 2.48, 2.48, 2.52, 2.89, 2.89, 2.89, 2.89]}, "next_atom_beyond_those_A": 3.5, "Voronoi_volume_A3": 17.3, "Bader_charge_e": 1.38}, "top_over_its_two_ends_eV": {"r²SCAN": [1.54, 1.54]}, "top_over_the_lowest_form_eV": {"r²SCAN": 1.62}}, {"hop": 2, "between_forms": ["one that isn't listed", "C"], "atoms_that_move_A": [["Ru", 2.66]], "Ru_at_the_top": {"neighbours_A": {"Ru": [2.4, 2.45, 2.45, 2.54, 2.8, 2.8, 2.86, 2.86]}, "next_atom_beyond_those_A": 3.42, "Voronoi_volume_A3": 16.8, "Bader_charge_e": 0.07}, "top_over_the_lowest_form_eV": {"r²SCAN": 2.32}}, {"hop": 3, "between_forms": ["E", "C"], "atoms_that_move_A": [["Ru", 2.64]], "Ru_at_the_top": {"neighbours_A": {"Ru": [2.39, 2.44, 2.44, 2.55, 2.81, 2.81, 2.82, 2.82]}, "next_atom_beyond_those_A": 3.47, "Voronoi_volume_A3": 16.8, "Bader_charge_e": 0.07}, "top_over_its_two_ends_eV": {"r²SCAN": [2.24, 2.3]}, "top_over_the_lowest_form_eV": {"r²SCAN": 2.37}}], "lowest_route_in_any_direction": {"hops_in_a_repeat": 6, "repeat_A": 2.7, "highest_hop": 3, "migration_barrier_eV": {"r²SCAN": 2.37, "PBEsol": 2.44, "RPBE": 2.18}}}, {"defect": "Ta as an interstitial, or on a site beside an interstitial Ru atom", "not_calculated": "The learned potential put this defect's forms, and any routes that it found, over 1 eV above another's."}], "at_the_boundary": [{"defect": "Ta on a site", "searched": {"PET-MAD": {"starts": 25, "forms": 9}, "r²SCAN": {"forms": 1}}, "forms": [{"form": "A", "Ta": {"height_A": 0.0, "neighbours_A": {"Ru": [2.69, 2.69, 2.7, 2.7, 2.76, 2.76, 2.83, 2.84, 2.91, 2.91, 2.92, 2.92]}, "next_atom_beyond_those_A": 3.55, "Voronoi_volume_A3": 15.9, "from_the_nearest_Ru_site_A": 0.12, "Bader_charge_e": 1.41}, "over_the_lowest_form_eV": {"r²SCAN": 0.0}}], "lowest_form_over_the_lowest_state_of_Ta_here_eV": {"r²SCAN": 0.0, "PBEsol": 0.0, "RPBE": 0.0}}, {"defect": "Ta in place of Ru, with one Ru vacancy", "searched": {"PET-MAD": {"starts": 292, "forms": 283, "paths": 636}, "r²SCAN": {"forms": 25, "paths": 28, "further_tops_looked_at": 15}}, "forms": [{"form": "A", "Ta": {"height_A": 0.04, "neighbours_A": {"Ru": [2.6, 2.61, 2.78, 2.8, 2.95, 2.99, 3.04, 3.08, 3.11, 3.16]}, "next_atom_beyond_those_A": 3.41, "Voronoi_volume_A3": 18.6, "from_the_nearest_Ru_site_A": 1.18, "Bader_charge_e": 1.41}, "emptiest_Ru_site_before_it_was_emptied": {"height_A": 1.21, "neighbours_A": {"Ru": [2.43, 2.57, 2.57, 2.61, 2.62, 2.67, 2.68, 2.68, 2.73, 2.92, 3.23]}, "next_atom_beyond_those_A": 3.66, "Voronoi_volume_A3": 14.2}, "nearest_atom_to_that_site_now_A": 1.26, "Ta_to_that_A": 1.26, "over_the_lowest_form_eV": {"r²SCAN": 0.0}}, {"form": "B", "Ta": {"height_A": 0.55, "neighbours_A": {"Ru": [2.5, 2.55, 2.57, 2.58, 2.73, 2.76, 2.83, 2.93, 3.01, 3.07, 3.14]}, "next_atom_beyond_those_A": 3.4, "Voronoi_volume_A3": 15.9, "from_the_nearest_Ru_site_A": 0.11, "Bader_charge_e": 1.31}, "emptiest_Ru_site_before_it_was_emptied": {"height_A": 0.58, "neighbours_A": {"Ru": [2.49, 2.52, 2.54, 2.63, 2.68, 2.68, 2.74, 2.74, 2.78, 2.94, 3.2, 3.23]}, "next_atom_beyond_those_A": 3.66, "Voronoi_volume_A3": 14.6}, "nearest_atom_to_that_site_now_A": 2.33, "Ta_to_that_A": 2.66, "over_the_lowest_form_eV": {"r²SCAN": 0.35}}, {"form": "C", "Ta": {"height_A": 0.57, "neighbours_A": {"Ru": [2.53, 2.54, 2.54, 2.63, 2.73, 2.75, 2.76, 2.79, 2.91, 3.02]}, "next_atom_beyond_those_A": 3.19, "Voronoi_volume_A3": 15.2, "from_the_nearest_Ru_site_A": 0.05, "Bader_charge_e": 1.37}, "emptiest_Ru_site_before_it_was_emptied": {"height_A": 0.58, "neighbours_A": {"Ru": [2.49, 2.52, 2.54, 2.63, 2.68, 2.68, 2.74, 2.74, 2.78, 2.94, 3.2, 3.23]}, "next_atom_beyond_those_A": 3.66, "Voronoi_volume_A3": 14.6}, "nearest_atom_to_that_site_now_A": 2.35, "Ta_to_that_A": 4.72, "over_the_lowest_form_eV": {"r²SCAN": 0.37}}, {"form": "D", "Ta": {"height_A": 0.5, "neighbours_A": {"Ru": [2.53, 2.6, 2.64, 2.72, 2.74, 2.77, 2.8, 2.87, 2.87, 2.89, 3.01, 3.15]}, "next_atom_beyond_those_A": 3.64, "Voronoi_volume_A3": 15.5, "from_the_nearest_Ru_site_A": 0.16, "Bader_charge_e": 1.39}, "emptiest_Ru_site_before_it_was_emptied": {"height_A": 1.69, "neighbours_A": {"Ru": [2.49, 2.6, 2.63, 2.63, 2.63, 2.64, 2.66, 2.67, 2.67, 2.68, 2.94]}, "next_atom_beyond_those_A": 3.7, "Voronoi_volume_A3": 13.8}, "nearest_atom_to_that_site_now_A": 2.3, "Ta_to_that_A": 4.94, "over_the_lowest_form_eV": {"r²SCAN": 0.68}}, {"form": "E", "Ta": {"height_A": 1.16, "neighbours_A": {"Ru": [2.45, 2.6, 2.63, 2.65, 2.69, 2.7, 2.72, 2.74, 2.79, 2.86]}, "next_atom_beyond_those_A": 3.66, "Voronoi_volume_A3": 15.1, "from_the_nearest_Ru_site_A": 0.1, "Bader_charge_e": 1.33}, "emptiest_Ru_site_before_it_was_emptied": {"height_A": 0.58, "neighbours_A": {"Ru": [2.49, 2.52, 2.54, 2.63, 2.68, 2.68, 2.74, 2.74, 2.78, 2.94, 3.2, 3.23]}, "next_atom_beyond_those_A": 3.66, "Voronoi_volume_A3": 14.6}, "nearest_atom_to_that_site_now_A": 2.35, "Ta_to_that_A": 3.25, "over_the_lowest_form_eV": {"r²SCAN": 0.7}}], "lowest_form_over_the_lowest_state_of_Ta_here_eV": {"r²SCAN": 1.56, "PBEsol": 1.62, "RPBE": 1.46}, "main_hops": [{"hop": 1, "between_forms": ["B", "B"], "atoms_that_move_A": [["Ta", 2.63]], "Ta_at_the_top": {"height_A": 0.0, "neighbours_A": {"Ru": [2.45, 2.45, 2.48, 2.48]}, "next_atom_beyond_those_A": 2.87, "Voronoi_volume_A3": 17.9, "Bader_charge_e": 1.32}, "top_over_its_two_ends_eV": {"r²SCAN": [0.94, 0.94]}, "top_over_the_lowest_form_eV": {"r²SCAN": 1.29}}, {"hop": 2, "between_forms": ["one that isn't listed", "one that isn't listed"], "atoms_that_move_A": [["Ru", 2.01]], "Ru_at_the_top": {"height_A": 0.97, "neighbours_A": {"Ru": [2.47, 2.53, 2.6, 2.64, 2.76, 2.81, 3.0]}, "next_atom_beyond_those_A": 3.2, "Voronoi_volume_A3": 17.7, "Bader_charge_e": 0.06, "moment_muB": 0.48}, "top_over_the_lowest_form_eV": {"r²SCAN": 1.47}}, {"hop": 3, "between_forms": ["C", "D"], "atoms_that_move_A": [["Ru", 2.19]], "Ru_at_the_top": {"height_A": 0.43, "neighbours_A": {"Ru": [2.47, 2.48, 2.56, 2.7, 2.82, 3.04]}, "next_atom_beyond_those_A": 3.16, "Voronoi_volume_A3": 18.3, "Bader_charge_e": 0.13, "moment_muB": 1.02}, "top_over_its_two_ends_eV": {"r²SCAN": [1.14, 0.83]}, "top_over_the_lowest_form_eV": {"r²SCAN": 1.51}}, {"hop": 4, "between_forms": ["one that isn't listed", "one that isn't listed"], "atoms_that_move_A": [["Ru", 2.42]], "Ru_at_the_top": {"height_A": 0.95, "neighbours_A": {"Ru": [2.46, 2.52, 2.59, 2.74, 2.85, 3.05], "Ta": [2.52]}, "next_atom_beyond_those_A": 3.12, "Voronoi_volume_A3": 17.6, "Bader_charge_e": -0.12}, "top_over_the_lowest_form_eV": {"r²SCAN": 1.59}}, {"hop": 5, "between_forms": ["one that isn't listed", "one that isn't listed"], "atoms_that_move_A": [["Ru", 2.07]], "Ru_at_the_top": {"height_A": 0.54, "neighbours_A": {"Ru": [2.44, 2.53, 2.59, 2.78, 2.81], "Ta": [2.78]}, "next_atom_beyond_those_A": 3.11, "Voronoi_volume_A3": 18.0, "Bader_charge_e": -0.02, "moment_muB": 0.84}, "top_over_the_lowest_form_eV": {"r²SCAN": 1.61}}, {"hop": 6, "between_forms": ["one that isn't listed", "E"], "atoms_that_move_A": [["Ru", 2.21]], "Ru_at_the_top": {"height_A": 0.03, "neighbours_A": {"Ru": [2.49, 2.52, 2.65, 2.74, 3.0, 3.06], "Ta": [2.65]}, "next_atom_beyond_those_A": 3.25, "Voronoi_volume_A3": 18.5, "Bader_charge_e": -0.04}, "top_over_the_lowest_form_eV": {"r²SCAN": 1.61}}, {"hop": 7, "between_forms": ["A", "E"], "atoms_that_move_A": [["Ru", 2.62], ["Ta", 1.13]], "Ta_at_the_top": {"height_A": 1.04, "neighbours_A": {"Ru": [2.42, 2.59, 2.61, 2.63, 2.67, 2.77, 2.81, 2.84, 2.86, 2.89]}, "next_atom_beyond_those_A": 3.55, "Voronoi_volume_A3": 15.5, "Bader_charge_e": 1.36}, "top_over_its_two_ends_eV": {"r²SCAN": [1.69, 0.99]}, "top_over_the_lowest_form_eV": {"r²SCAN": 1.69}}], "lowest_route_along_[1-100]": {"hops_in_a_repeat": 18, "repeat_A": {"[1-100]": 4.68, "[11-2-2]": 0.0}, "highest_hop": 3, "migration_barrier_eV": {"r²SCAN": 1.51, "PBEsol": 1.7, "RPBE": 1.43}}, "lowest_route_along_[11-2-2]": {"hops_in_a_repeat": 19, "repeat_A": {"[1-100]": 2.34, "[11-2-2]": 5.88}, "highest_hop": 7, "migration_barrier_eV": {"r²SCAN": 1.69, "PBEsol": 1.85, "RPBE": 1.58}}}, {"defect": "Ta as an interstitial, or on a site beside an interstitial Ru atom", "searched": {"PET-MAD": {"starts": 163, "forms": 64, "paths": 1437}, "r²SCAN": {"forms": 13, "paths": 9, "further_tops_looked_at": 33}}, "forms": [{"form": "A", "Ta": {"height_A": 0.01, "neighbours_A": {"Ru": [2.71, 2.72, 2.73, 2.75, 2.77, 2.81, 2.84, 2.85, 2.87, 2.88, 2.91, 2.92]}, "next_atom_beyond_those_A": 3.27, "Voronoi_volume_A3": 15.9, "from_the_nearest_Ru_site_A": 0.21, "Bader_charge_e": 1.41}, "Ru_atom_farthest_off_a_site": {"height_A": 0.11, "neighbours_A": {"Ru": [2.34, 2.37, 2.5, 2.56, 2.56, 2.64, 2.66, 2.68, 2.93]}, "next_atom_beyond_those_A": 3.17, "Voronoi_volume_A3": 13.6, "from_the_nearest_Ru_site_A": 1.34}, "Ta_to_that_A": 4.96, "host_atoms_well_off_their_sites": 3, "over_the_lowest_form_eV": {"r²SCAN": 0.0}}, {"form": "B", "Ta": {"height_A": 0.01, "neighbours_A": {"Ru": [2.69, 2.7, 2.73, 2.81, 2.82, 2.82, 2.84, 2.85, 2.85, 2.85, 2.87, 2.87, 2.95]}, "next_atom_beyond_those_A": 3.71, "Voronoi_volume_A3": 15.7, "from_the_nearest_Ru_site_A": 0.11, "Bader_charge_e": 1.41}, "Ru_atom_farthest_off_a_site": {"height_A": 0.12, "neighbours_A": {"Ru": [2.3, 2.36, 2.51, 2.51, 2.54, 2.62, 2.64, 2.72]}, "next_atom_beyond_those_A": 2.96, "Voronoi_volume_A3": 13.4, "from_the_nearest_Ru_site_A": 1.36}, "Ta_to_that_A": 4.61, "host_atoms_well_off_their_sites": 3, "over_the_lowest_form_eV": {"r²SCAN": 0.19}}, {"form": "C", "Ta": {"height_A": 0.02, "neighbours_A": {"Ru": [2.69, 2.7, 2.73, 2.75, 2.79, 2.84, 2.88, 2.89, 2.91, 2.92, 2.92, 3.01, 3.01]}, "next_atom_beyond_those_A": 3.62, "Voronoi_volume_A3": 16.2, "from_the_nearest_Ru_site_A": 0.18, "Bader_charge_e": 1.4}, "Ru_atom_farthest_off_a_site": {"height_A": 0.34, "neighbours_A": {"Ru": [2.32, 2.42, 2.44, 2.48, 2.52, 2.53, 2.54, 2.54], "Ta": [2.75]}, "next_atom_beyond_those_A": 3.41, "Voronoi_volume_A3": 12.5, "from_the_nearest_Ru_site_A": 1.96}, "Ta_to_that_A": 2.75, "host_atoms_well_off_their_sites": 2, "over_the_lowest_form_eV": {"r²SCAN": 0.79}}, {"form": "D", "Ta": {"height_A": 0.22, "neighbours_A": {"Ru": [2.48, 2.59, 2.61, 2.62, 2.64, 2.68, 2.73, 2.77, 2.8, 2.85, 3.17]}, "next_atom_beyond_those_A": 3.64, "Voronoi_volume_A3": 14.7, "from_the_nearest_Ru_site_A": 0.79, "Bader_charge_e": 1.33}, "Ru_atom_farthest_off_a_site": {"height_A": 0.1, "neighbours_A": {"Ru": [2.31, 2.36, 2.47, 2.58, 2.59, 2.6, 2.61, 2.72, 2.9]}, "next_atom_beyond_those_A": 3.3, "Voronoi_volume_A3": 13.4, "from_the_nearest_Ru_site_A": 1.5}, "Ta_to_that_A": 4.88, "host_atoms_well_off_their_sites": 2, "over_the_lowest_form_eV": {"r²SCAN": 0.84}}, {"form": "E", "Ta": {"height_A": 0.03, "neighbours_A": {"Ru": [2.57, 2.57, 2.71, 2.71, 2.73, 2.76, 2.83, 2.84, 2.87, 2.9, 3.02, 3.14, 3.32]}, "next_atom_beyond_those_A": 3.67, "Voronoi_volume_A3": 15.7, "from_the_nearest_Ru_site_A": 0.34, "Bader_charge_e": 1.4}, "Ru_atom_farthest_off_a_site": {"height_A": 0.29, "neighbours_A": {"Ru": [2.32, 2.4, 2.41, 2.47, 2.52, 2.55, 2.57, 2.67], "Ta": [2.57]}, "next_atom_beyond_those_A": 3.33, "Voronoi_volume_A3": 12.4, "from_the_nearest_Ru_site_A": 1.96}, "Ta_to_that_A": 2.57, "host_atoms_well_off_their_sites": 2, "over_the_lowest_form_eV": {"r²SCAN": 0.89}}], "lowest_form_over_the_lowest_state_of_Ta_here_eV": {"r²SCAN": 1.67, "PBEsol": 1.78, "RPBE": 1.55}, "main_hops": [{"hop": 1, "between_forms": ["E", "D"], "atoms_that_move_A": [["Ta", 2.63], ["Ru", 2.29], ["Ru", 1.97], ["Ru", 1.54], ["Ru", 0.94]], "Ta_at_the_top": {"height_A": 0.06, "neighbours_A": {"Ru": [2.41, 2.44, 2.49, 2.52, 2.52, 2.6, 2.75, 3.0]}, "next_atom_beyond_those_A": 3.06, "Voronoi_volume_A3": 14.0, "Bader_charge_e": 1.25}, "top_over_its_two_ends_eV": {"r²SCAN": [0.68, 0.74]}, "top_over_the_lowest_form_eV": {"r²SCAN": 1.57}}, {"hop": 2, "between_forms": ["C", "B"], "atoms_that_move_A": [["Ru", 2.08], ["Ru", 1.89], ["Ru", 1.68], ["Ru", 1.19], ["Ru", 1.06]], "Ru_at_the_top": {"height_A": 0.61, "neighbours_A": {"Ru": [2.37, 2.44, 2.54, 2.56, 2.65, 2.79, 2.97], "Ta": [2.65]}, "next_atom_beyond_those_A": 3.11, "Voronoi_volume_A3": 14.8, "Bader_charge_e": -0.16}, "top_over_its_two_ends_eV": {"r²SCAN": [0.83, 1.43]}, "top_over_the_lowest_form_eV": {"r²SCAN": 1.61}}], "lowest_route_along_[1-100]": {"hops_in_a_repeat": 25, "repeat_A": {"[1-100]": 4.68, "[11-2-2]": 0.0}, "highest_hop": 1, "migration_barrier_eV": {"r²SCAN": 1.57, "PBEsol": 1.62, "RPBE": 1.49}}, "lowest_route_along_[11-2-2]": {"hops_in_a_repeat": 10, "repeat_A": {"[1-100]": 2.34, "[11-2-2]": 5.88}, "highest_hop": 2, "migration_barrier_eV": {"r²SCAN": 1.61, "PBEsol": 1.62, "RPBE": 1.49}}}], "result": {"in the perfect crystal": {"carried_in_r²SCAN_by": "Ta in place of Ru, with one Ru vacancy", "activation_energy_eV": {"r²SCAN": 5.1, "PBEsol": 5.36, "RPBE": 4.74}}, "along [1-100]": {"carried_in_r²SCAN_by": "Ta in place of Ru, with one Ru vacancy", "activation_energy_eV": {"r²SCAN": 3.08, "PBEsol": 3.32, "RPBE": 2.89}}, "along [11-2-2]": {"carried_in_r²SCAN_by": "Ta in place of Ru, with one Ru vacancy", "activation_energy_eV": {"r²SCAN": 3.25, "PBEsol": 3.4, "RPBE": 3.04}}, "segregation_energy_eV_negative_if_bound": {"r²SCAN": -0.84, "PBEsol": -0.92, "RPBE": -0.8}, "easiest_top_over_the_lowest_state_in_the_perfect_crystal_eV": {"r²SCAN": 2.23, "PBEsol": 2.4, "RPBE": 2.09}, "easiest_direction_less_the_perfect_crystal_eV": {"r²SCAN": -2.02, "PBEsol": -2.04, "RPBE": -1.85}, "agreement": "The methods agree on the sign. In r²SCAN, PBEsol and RPBE the activation energy is lower along the boundary. They span 0.19 eV, or 9% of the largest.", "with_the_segregation_energy_counted": {"about": "That difference plus the segregation energy is the change in the activation energy of the flux of Ta, while it's dilute and in equilibrium with the perfect crystal. A strongly bound one soon fills its sites, and then gains less.", "easiest_direction_less_the_perfect_crystal_eV": {"r²SCAN": -2.86, "PBEsol": -2.96, "RPBE": -2.65}, "agreement": "The methods agree on the sign. In r²SCAN, PBEsol and RPBE that flux has a lower activation energy along the boundary. They span 0.31 eV, or 10% of the largest."}, "log10_rates": {"about": "The common logarithm of (kT/h) exp(−E/kT), per second, with that activation energy as E. The prefactor is assumed, and entropies and correlation are left out, so it may be off by a few powers of ten.", "at_100_C": {"easiest direction": {"r²SCAN": -28.7, "PBEsol": -31.9, "RPBE": -26.1, "spread": 5.8}, "perfect crystal": {"r²SCAN": -56.0, "PBEsol": -59.5, "RPBE": -51.1, "spread": 8.4}}, "at_400_C": {"easiest direction": {"r²SCAN": -9.9, "PBEsol": -11.7, "RPBE": -8.5, "spread": 3.2}, "perfect crystal": {"r²SCAN": -25.0, "PBEsol": -27.0, "RPBE": -22.3, "spread": 4.7}}}}, "structures": {"of": "Ta in place of Ru, with one Ru vacancy, at the boundary, relaxed in r²SCAN", "cell_A": [[7.0255, -5.8839, 0.0], [7.0255, 5.8839, 0.0], [0.0, 0.0, 26.038]], "boundary_at_z_A": 13.02, "symbols": "Ru Ru Ru Ru Ru Ru Ru Ru Ru Ru Ru Ru Ru Ru Ru Ru Ru Ru Ru Ru Ru Ru Ru Ru Ru Ru Ru Ru Ru Ru Ru Ru Ru Ru Ru Ru Ru Ru Ru Ru Ru Ru Ru Ru Ru Ru Ru Ru Ru Ru Ru Ru Ru Ru Ru Ru Ru Ru Ru Ru Ru Ru Ru Ru Ru Ru Ru Ru Ru Ru Ru Ru Ru Ru Ru Ru Ru Ru Ru Ru Ru Ru Ru Ru Ru Ru Ru Ru Ru Ru Ru Ru Ru Ru Ru Ru Ru Ru Ru Ru Ru Ru Ru Ru Ru Ru Ru Ru Ru Ru Ru Ru Ru Ru Ru Ru Ru Ru Ru Ru Ru Ru Ru Ru Ru Ru Ru Ru Ru Ru Ru Ru Ru Ru Ru Ru Ru Ru Ru Ru Ru Ru Ru Ru Ru Ru Ru Ru Ru Ru Ru Ru Ru Ru Ta", "lowest_form_A": [[2.34, 2.72, 0.0], [1.21, 0.24, 0.58], [-0.11, 3.74, 1.21], [3.74, 1.25, 1.69], [0.95, 1.25, 24.35], [0.11, 3.74, 24.83], [3.48, 0.24, 25.46], [7.02, 2.72, 0.0], [5.89, 0.24, 0.58], [4.57, 3.74, 1.21], [8.42, 1.25, 1.69], [5.63, 1.25, 24.35], [4.79, 3.74, 24.83], [8.16, 0.24, 25.46], [11.71, 2.72, 0.0], [10.58, 0.24, 0.58], [9.26, 3.74, 1.21], [13.1, 1.25, 1.69], [10.31, 1.25, 24.35], [9.48, 3.74, 24.83], [12.84, 0.24, 25.46], [2.17, 4.59, 2.04], [1.37, 2.13, 2.57], [-0.18, 5.55, 3.09], [-0.97, 3.1, 3.6], [-0.18, 0.61, 4.09], [1.37, 4.01, 4.56], [2.15, 1.54, 5.05], [-0.97, 4.96, 5.54], [-0.19, 2.48, 6.04], [3.7, 0.01, 6.53], [2.15, 3.4, 7.03], [1.36, 0.93, 7.51], [-0.2, 4.34, 8.0], [3.69, 1.87, 8.53], [2.14, 5.27, 8.97], [1.36, 2.8, 9.48], [2.13, 0.34, 9.98], [-1.0, 3.75, 10.46], [-0.23, 1.26, 10.98], [1.34, 4.64, 11.34], [-1.15, 5.67, 12.45], [-0.11, 3.18, 12.93], [1.13, 5.61, 13.64], [-1.36, 4.62, 14.7], [0.3, 1.29, 14.95], [1.06, 3.73, 15.48], [2.55, 0.34, 16.07], [3.32, 2.8, 16.56], [2.54, 5.27, 17.07], [0.99, 1.86, 17.51], [0.21, 4.33, 18.02], [3.32, 0.93, 18.53], [2.53, 3.4, 19.01], [0.98, 0.01, 19.51], [0.19, 2.48, 20.0], [0.97, 4.95, 20.48], [2.53, 1.54, 20.99], [-1.37, 4.0, 21.48], [0.18, 0.61, 21.95], [0.97, 3.1, 22.43], [0.18, 5.55, 22.95], [3.31, 2.13, 23.47], [2.51, 4.59, 24.0], [6.86, 4.59, 2.04], [6.05, 2.13, 2.57], [4.5, 5.55, 3.09], [3.71, 3.1, 3.61], [4.51, 0.61, 4.09], [6.05, 4.0, 4.56], [6.84, 1.54, 5.04], [3.71, 4.95, 5.55], [4.49, 2.48, 6.04], [8.39, -0.0, 6.52], [6.83, 3.4, 7.02], [6.05, 0.92, 7.51], [4.47, 4.34, 8.01], [8.38, 1.88, 8.49], [6.83, 5.27, 8.96], [6.02, 2.78, 9.44], [6.8, 0.34, 9.96], [3.62, 3.74, 10.56], [4.37, 1.3, 11.09], [6.03, 4.62, 11.34], [6.92, 2.16, 11.81], [3.55, 5.62, 12.41], [4.78, 3.17, 13.11], [5.83, 5.67, 13.59], [7.17, 2.13, 14.23], [3.34, 4.63, 14.7], [4.91, 1.26, 15.07], [5.68, 3.74, 15.58], [7.21, 0.32, 16.09], [8.01, 2.78, 16.6], [7.21, 5.28, 17.08], [5.66, 1.87, 17.56], [4.88, 4.34, 18.04], [8.0, 0.92, 18.53], [7.22, 3.41, 19.02], [5.67, -0.01, 19.52], [4.87, 2.47, 20.0], [5.65, 4.96, 20.5], [7.22, 1.54, 20.99], [3.31, 4.01, 21.48], [4.86, 0.61, 21.95], [5.66, 3.1, 22.44], [4.86, 5.55, 22.95], [8.0, 2.13, 23.47], [7.19, 4.59, 24.0], [11.54, 4.59, 2.04], [10.74, 2.13, 2.57], [9.18, 5.55, 3.09], [8.39, 3.1, 3.6], [9.19, 0.61, 4.09], [10.74, 4.01, 4.55], [11.51, 1.55, 5.05], [8.4, 4.96, 5.55], [9.18, 2.48, 6.04], [13.07, -0.0, 6.52], [11.52, 3.41, 7.01], [10.73, 0.93, 7.51], [9.16, 4.37, 8.02], [13.07, 1.87, 8.49], [11.52, 5.28, 8.96], [10.72, 2.78, 9.44], [11.52, 0.32, 9.94], [8.39, 3.76, 10.46], [9.18, 1.29, 10.99], [10.73, 4.64, 11.33], [11.56, 2.14, 11.81], [8.22, 5.68, 12.46], [9.36, 3.16, 13.02], [10.51, 5.68, 13.58], [11.81, 2.15, 14.23], [8.0, 4.64, 14.71], [9.55, 1.28, 15.05], [10.34, 3.76, 15.58], [11.94, 0.34, 16.08], [12.71, 2.78, 16.59], [11.9, 5.27, 17.08], [10.36, 1.88, 17.54], [9.57, 4.36, 18.02], [12.68, 0.92, 18.53], [11.9, 3.4, 19.02], [10.34, -0.0, 19.51], [9.56, 2.47, 20.0], [10.33, 4.96, 20.49], [11.9, 1.54, 20.99], [8.0, 4.01, 21.49], [9.54, 0.61, 21.95], [10.34, 3.1, 22.44], [9.55, 5.55, 22.95], [12.68, 2.13, 23.47], [11.88, 4.59, 24.0], [2.33, 2.28, 12.98]], "top_of_the_easiest_route_A": [[2.34, 2.72, 0.0], [1.21, 0.24, 0.58], [-0.11, 3.74, 1.21], [3.74, 1.25, 1.69], [0.95, 1.25, 24.35], [0.11, 3.74, 24.83], [3.48, 0.24, 25.46], [7.02, 2.72, 0.0], [5.89, 0.24, 0.58], [4.57, 3.74, 1.21], [8.42, 1.25, 1.69], [5.63, 1.25, 24.35], [4.79, 3.74, 24.83], [8.16, 0.24, 25.46], [11.71, 2.72, 0.0], [10.58, 0.24, 0.58], [9.26, 3.74, 1.21], [13.1, 1.25, 1.69], [10.31, 1.25, 24.35], [9.48, 3.74, 24.83], [12.84, 0.24, 25.46], [2.18, 4.59, 2.04], [1.38, 2.13, 2.56], [-0.16, 5.55, 3.08], [-0.95, 3.1, 3.6], [-0.15, 0.61, 4.08], [1.4, 4.01, 4.55], [2.19, 1.54, 5.03], [-0.93, 4.96, 5.53], [-0.14, 2.48, 6.02], [3.76, -0.01, 6.52], [2.19, 3.41, 7.0], [1.42, 0.92, 7.49], [-0.14, 4.33, 8.0], [3.77, 1.89, 8.45], [2.22, 5.26, 8.99], [1.41, 2.8, 9.45], [2.23, 0.34, 9.91], [-0.89, 3.72, 10.51], [-0.13, 1.26, 11.0], [1.53, 4.63, 11.43], [2.29, 2.15, 11.82], [0.02, 3.09, 13.05], [1.01, 5.6, 13.78], [2.43, 2.21, 14.24], [-1.44, 4.63, 14.74], [0.12, 1.27, 15.04], [0.88, 3.73, 15.59], [2.44, 0.33, 16.12], [3.25, 2.81, 16.61], [2.48, 5.29, 17.05], [0.91, 1.87, 17.56], [0.14, 4.34, 18.07], [3.26, 0.94, 18.53], [2.47, 3.4, 19.04], [0.92, 0.0, 19.52], [0.14, 2.48, 20.02], [0.92, 4.96, 20.51], [2.5, 1.55, 21.0], [-1.41, 4.01, 21.5], [0.15, 0.61, 21.96], [0.95, 3.1, 22.44], [0.16, 5.55, 22.96], [3.3, 2.12, 23.48], [2.5, 4.59, 24.0], [6.87, 4.59, 2.04], [6.07, 2.13, 2.56], [4.52, 5.55, 3.08], [3.74, 3.09, 3.6], [4.54, 0.6, 4.08], [6.09, 4.0, 4.55], [6.87, 1.54, 5.04], [3.76, 4.96, 5.54], [4.54, 2.48, 6.02], [8.44, 0.0, 6.52], [6.89, 3.4, 7.0], [6.11, 0.92, 7.5], [4.55, 4.34, 7.99], [8.47, 1.85, 8.49], [6.9, 5.26, 8.95], [6.13, 2.77, 9.42], [6.93, 0.31, 9.95], [3.79, 3.76, 10.49], [4.54, 1.29, 10.87], [6.11, 4.6, 11.34], [7.03, 2.19, 11.8], [4.78, 2.82, 12.99], [5.72, 5.64, 13.5], [7.07, 2.16, 14.24], [3.31, 4.77, 13.45], [4.8, 1.28, 15.12], [5.53, 3.78, 15.52], [7.14, 0.33, 16.14], [7.92, 2.81, 16.6], [7.13, 5.27, 17.07], [5.6, 1.88, 17.58], [4.81, 4.34, 18.04], [7.95, 0.92, 18.55], [7.16, 3.4, 19.03], [5.61, 0.01, 19.53], [4.82, 2.49, 20.02], [5.61, 4.96, 20.5], [7.18, 1.54, 21.0], [3.28, 4.01, 21.49], [4.83, 0.61, 21.96], [5.63, 3.1, 22.44], [4.85, 5.55, 22.95], [7.99, 2.13, 23.48], [7.19, 4.59, 24.0], [11.55, 4.59, 2.04], [10.75, 2.13, 2.56], [9.21, 5.55, 3.08], [8.42, 3.1, 3.6], [9.22, 0.6, 4.08], [10.77, 4.01, 4.55], [11.56, 1.54, 5.04], [8.44, 4.96, 5.53], [9.23, 2.47, 6.03], [13.12, -0.01, 6.52], [11.58, 3.39, 7.01], [10.8, 0.91, 7.51], [9.23, 4.33, 7.98], [13.13, 1.86, 8.49], [11.6, 5.26, 8.97], [10.81, 2.78, 9.45], [11.58, 0.33, 9.96], [8.46, 3.75, 10.42], [9.32, 1.25, 11.0], [10.74, 4.64, 11.36], [11.66, 2.13, 11.82], [8.34, 5.58, 12.31], [9.35, 3.06, 13.01], [10.38, 5.62, 13.72], [11.76, 2.17, 14.22], [7.92, 4.67, 14.65], [9.51, 1.29, 15.12], [10.26, 3.75, 15.57], [11.78, 0.32, 16.04], [12.65, 2.78, 16.61], [11.82, 5.27, 17.11], [10.27, 1.87, 17.55], [9.5, 4.35, 18.06], [12.62, 0.92, 18.52], [11.84, 3.4, 19.03], [10.29, 0.0, 19.51], [9.51, 2.48, 20.02], [10.29, 4.95, 20.5], [11.86, 1.54, 20.99], [7.96, 4.01, 21.49], [9.52, 0.61, 21.96], [10.32, 3.1, 22.44], [9.53, 5.56, 22.96], [12.67, 2.13, 23.48], [11.87, 4.59, 24.0], [-1.11, 5.67, 12.44]]}, "notes_on_the_results": {"doubts": ["For Ta as an interstitial, or on a site beside an interstitial Ru atom, at the boundary: its highest hop along [1-100] moves 5 atoms at once, by 9.4 Å in all, in a cell only 9.2 Å wide, so its barrier may depend on that width.", "For Ta as an interstitial, or on a site beside an interstitial Ru atom, at the boundary: its highest hop along [11-2-2] moves 5 atoms at once, by 7.9 Å in all, in a cell only 9.2 Å wide, so its barrier may depend on that width."]}, "run_times": ["search for forms and paths on the learned potential PET-MAD, 29 runs (95 to 157 atoms): 1 to 4,770 s each on 8 vCPUs (AMD EPYC, AMD EPYC 9755, Intel Xeon).", "search for forms and paths on the learned potential PET-MAD, 3 runs (155 to 157 atoms): 63 to 5,752 s each on 16 vCPUs (AMD EPYC 9755, Intel Xeon).", "force constants on the learned potential PET-MAD, from which DFT's optimiser starts, 23 runs (155 to 157 atoms): 38 to 316 s each on 8 vCPUs (AMD EPYC, AMD EPYC 9755, Intel Xeon).", "r²SCAN relaxations of forms, paths and saddles in the DFT code, 33 runs (155 to 157 atoms): 13 to 194 s each on one H100.", "r²SCAN single point, with a search for lower electronic states, in the DFT code, 21 runs (155 to 157 atoms): 45 to 81 s each on one H100.", "PBEsol stresses of the perfect crystal, for its lattice, in the DFT code (2 atoms): 13 s on 16 vCPUs (AMD EPYC).", "PBEsol single point, with a search for lower electronic states, in the DFT code, 9 runs (155 to 157 atoms): 27 to 35 s each on one H100.", "RPBE stresses of the perfect crystal, for its lattice, in the DFT code (2 atoms): 13 s on 16 vCPUs (AMD EPYC).", "RPBE single point, with a search for lower electronic states, in the DFT code, 8 runs (155 to 157 atoms): 28 to 42 s each on one H100.", "RPBE single point, with a search for lower electronic states, in the DFT code (156 atoms): 25 s on one H200.", "r²SCAN relaxations of forms, paths and saddles in the DFT code, 8 runs (95 to 96 atoms): 179 to 795 s each on 8 vCPUs (AMD EPYC).", "r²SCAN single point, with a search for lower electronic states, in the DFT code, 10 runs (95 to 96 atoms): 510 to 956 s each on 8 vCPUs (AMD EPYC).", "PBEsol single point, with a search for lower electronic states, in the DFT code, 6 runs (95 to 96 atoms): 238 to 332 s each on 8 vCPUs (AMD EPYC).", "RPBE single point, with a search for lower electronic states, in the DFT code, 6 runs (95 to 96 atoms): 251 to 318 s each on 8 vCPUs (AMD EPYC)."]}